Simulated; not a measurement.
{"formula": "Mn4NiAl5", "space_group": "P4/mmm", "property": "magnetocrystalline anisotropy and orbital moments", "method": {"name": "r²SCAN with spin–orbit coupling, in the projected form, by second variation, summed by tetrahedra", "program": "dft", "known_error": "On 20 ferromagnetic metals in our tests, given their measured structures and orders, it had the measured easy direction for 16 and the anisotropy constant within a factor of two for 10, but another order can reverse its sign. r²SCAN has no unique form for spins that can tilt. On 60 random magnets with small cells, in the DFT code but with smearing, older PAW data and coarser k-meshes, the spin–orbit part in its multicollinear form, which we trust less, differed from the projected form's by a median of 21%, and had the other sign for 6. In the projected form, second variation came within 10% of self-consistent runs for 56 of the 58 of those that had both."}, "notes": ["The anisotropy is for 0 K, and includes the dipolar energy. We haven't tested the orbital moments against measurements.", "The remaining notes are on the crystal's structure and ground state.", "r²SCAN can give a metal moments that are too large, or that the real one lacks, and can choose the wrong order.", "r²SCAN's large moments on Mn made several metals' volumes over 5% too large in our tests."], "values": {"anisotropy_constant_MJ_per_m3": 0.085, "anisotropy_energy_meV_per_magnetic_atom": 0.018, "easy_axis": "c", "direction_is_clear_of_the_k_point_error": true, "orbital_moments_μB": {"spins along c": {"Mn1": 0.017, "Mn2": 0.017}, "spins along a": {"Mn1": 0.012, "Mn2": 0.012}}}, "structure": {"cell": {"a": 2.789, "c": 17.241}, "sites": [["Mn", "2g", 0, 0, 0.1899], ["Mn", "2g", 0, 0, 0.3968], ["Ni", "1a", 0, 0, 0], ["Al", "1d", 0.5, 0.5, 0.5], ["Al", "2h", 0.5, 0.5, 0.0868], ["Al", "2h", 0.5, 0.5, 0.2935]], "relaxed_in": "r²SCAN", "starting_structure": "a guess, made by putting other elements into another crystal's structure, and relaxing or resizing it with learned potentials"}, "ground_state": {"method": "r²SCAN", "program": "dft", "energy_above_hull_meV_per_atom": 5, "magnetic_order": "antiferromagnetic"}, "notes_on_the_results": {"notes": ["In the calculated order, spins are parallel out to 2.79 Å, and opposed in all of the Mn2–Mn2 pairs at 3.56 Å and in all of the Mn1–Mn2 pairs at 3.57 Å. An element's sites are numbered as they come in the structure. The real crystal's pattern can be another.", "Spin–orbit coupling is added to the collinear state by second variation. In r²SCAN the spin moments within atomic spheres are Mn1 ±3.11, Mn2 ±3.14, Al2 ±0.06 μB.", "The easy axis is c. Spins at right angles to it, along a, cost 0.0177 meV per magnetic atom more, so K = 0.085 MJ/m³, to within about 0.003 from the k-points and how they are summed.", "In meV per magnetic atom, the energy along a less that along c is made of +0.174 from spin–orbit coupling in second variation with smearing, +0.001 from removing the smearing and −0.157 from the dipolar fields between the atoms (without a sample's shape). Half the change in each element's spin–orbit energy is Mn +0.167, Ni +0.007, Al +0.000. That splits what two elements cause together equally between them, and would add up to the first part if second order were exact.", "Orbital moments are means over a site's atoms, projected on orthogonalised (Löwdin) atomic orbitals, in second variation, and positive where parallel to the atom's spin.", "The dipolar part is summed over the spin density of the run without spin–orbit coupling. It leaves out each atom's field on itself, taking an atom to be all the points that lie nearest to it. With touching spheres as the atoms, it would be −0.155 meV per magnetic atom, in place of −0.157.", "In its projected form, r²SCAN sees the spin density only along the direction that is being tested, so a tilt of the spins away from that direction has no exchange field.", "The finest k-mesh has 1,568 points. The directions' energies are summed on it by tetrahedra, which have no smearing but converge more slowly with the k-mesh. The density, the spin and orbital moments and the elements' shares have a Gaussian smearing of 0.1 eV. The PAW data and the cutoff, of 528 eV, are the defaults of the DFT code."]}, "run_times": {"this_property": ["r²SCAN single point (20 atoms, 196 k-points, spin-polarised): 14 s on 8 vCPUs (Intel Xeon).", "NumPy and SciPy, dipolar sum over the spin density: 7 s on 8 vCPUs (Intel Xeon).", "r²SCAN single point with force-theorem magnetic anisotropy, continued from the converged state, 2 runs (20 atoms, 196 k-points, spin-polarised): 71 s and 3.2 min (1,568-point k-mesh for the non-self-consistent bands) on 8 vCPUs (Intel Xeon).", "Together these used 38 vCPU-minutes."]}}